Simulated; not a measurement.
{"series": "Thermal ALD on Ir(111) with CH3CH2I and then H2", "what_changes": "the metal's precursor", "about": "These values are gathered from the members' own records, and the series may have further members that aren't given here. A pair of members is compared in the methods that have both. The methods disagree on it if two put it in opposite orders, each by more than any stated margin, and it's otherwise too close to tell if one is within that margin. Signs are counted likewise. A percentage is null where the mean size is within the margin. Agreement between methods doesn't show that they're right.", "quantities": [{"quantity": "the lowest temperature at which the film grows, limited or not, in K", "methods_and_checks": ["Our own mean-field simulations of thermal ALD on one face of the film, every 25 °C from 50 to 650 °C, with rate constants from plane-wave DFT: rev-vdW-DF2's structures and vibrations, and each functional's single points. Doses are 10 Pa of the precursor for 2 s and 100 Pa of each co-reactant for 10 s. optB88-vdW is close kin to rev-vdW-DF2, and RPBE has no dispersion, which can give a molecule a false barrier to landing. The model has only the film's own surface and buries free carbon only where a quantity says so, so it can miss the decomposition that ends a real window. It assumes that by-products never return, so that an uphill cycle can run, that a dose of Si or B limits itself, and that just one layer of a compound film can react in a cycle, and mixes freely. It also assumes that H and a co-reactant's own species don't crowd the precursor's, though in DFT's layers they do. Many windows rest on that, so a note gives rev-vdW-DF2's value with shared crowding where it differs. Each cycle has its own list of steps, whose choice can change a carbon-bearing precursor's growth hundreds of times, and decide whether there is any. A full layer can jam, since a step's products need their whole size in it, which can give a false lack of growth. Growth counts as the film's where it's near its composition, the precursor doesn't go on depositing with its residues, and no one foreign solid stays favoured, with over one atom a nm² of its foreign elements on the face, through all the doses (in unlimited growth, the precursor's) of the last cycle, or of most of the last ones where they swing. One usually is after some dose, so a real film may be impure. Growth doesn't count as self-limited where a longer dose of the precursor, or of a co-reactant with Al or Zn, was found to raise the deposit steeply, to several layers. All four functionals put every checked deposition from a halide, a carbonyl or RuO4 too far uphill, by about half of its enthalpy's mean size, so a lack of growth, or etching, may be false even where they agree. This model missed our pass mark against published processes (70% of each outcome right, and temperatures within 50 K, better than guessing their median and 75% in order). So did an earlier version, whose cases guided its changes. It ran at its own doses, on flat faces, and is fitted to no case, but wasn't built blind to any. Growth counted, self-limited or not, at any temperature that the paper tried, unless one foreign solid stayed favoured. The figures are rev-vdW-DF2's. Its new cases are too few for a pass. Of 6 processes that grew the metal, it grew it in 3, but all of those are just old cases with one more dose. In 6 that grew an oxide or a nitride, it grew no metal, but nothing else either. For 7 precursors, its temperatures of decomposition were a mean 219 K from the published ones (42% of the absolute temperature; +162 K with its sign), or 120 K (23%; +40 K) if their carbon can become graphite, against 85 K for guessing their median. Many of the published ones are only upper bounds, and one is disputed. On the old cases, which are no test of the changes, it grew the metal in 19 of the 24 that did (RPBE in 4, and rev-vdW-DF2 in 2 if every adsorbate crowds every other), and wrongly in 3 of the 11 that didn't. It was off by 78 K (16%; +58 K) in 18 lowest reported temperatures of growth, against 47 K for guessing, and by 267 K (50%; +255 K) in 8 of decomposition, or 126 K (24%; +37 K) with graphite, against 86 K. Temperatures outside 50 to 650 °C count as those ends, and without graphite 9 of the 15 precursors didn't decompose below 650 °C. Most of the processes that grew the metal burn the ligands of Ru, Rh or Ir, and none confirms the model's growth from a chloride, or of a silicide or an aluminide. The model also missed our pass mark on published processes for Co, Cu, Ni, Pt, W and four nitrides, with no silicide or aluminide among them. They were listed beforehand, but the model was then changed after runs on closely related cycles, and a few weren't calculated. In rev-vdW-DF2 it grew the metal in 13 of 15 that did (7 if every adsorbate crowds every other, and 4 in RPBE), though two of those were only a Cu precursor's own decomposition. The count stayed at 13 until more of nitrogen's steps were added, which made it 14, but that came after these results had been seen, so the gain is no test. It grew the metal in just 2 of 12 more that had been set aside as poorer tests. It grew a conducting nitride in 2 of 10 that did, and only from 450 °C. Of 28 that gave an oxide, another nitride or nothing, it wrongly grew the conductor in 11 (4 with that crowding), and nothing in 14. With O₂ or O₃ as the only co-reactant, all 12 processes of Co, Cu, Ni and W really gave oxides, but it gave the metal in 7. It was off by a mean 122 K (23% of the absolute temperature; +89 K with its sign) in 11 lowest reported temperatures of growth, most of all on the nitrides, against 79 K for guessing their median. In 11 temperatures of decomposition, many only bounds and none on Cu or Ni, it was off by 264 K (51%; +264 K), or 135 K (26%; +84 K) with graphite, against 66 K. Those figures count as 650 °C the 2 that didn't grow below that, and the 7 that didn't decompose (1 with graphite)."], "members": [{"member": "Ir(C2H4)2(acac)", "note": "None up to 923 K in rev-vdW-DF2, optB88-vdW and RPBE. With shared crowding, 448 K. The cycles already deposit from 423 K in rev-vdW-DF2 (solid C) and 398 K in optB88-vdW (solid C), and only the favouring of that solid keeps this from counting. How much of it would form wasn't calculated. The precursor's carbon has no sink in the model's main runs, so any that stays shuts the face, and limits the growth by assumption. A lack of deposition by the precursor alone, or a window's upper end, is therefore no sign that it's stable. In the other limit, if its carbon can also become graphite with no barrier, which may be too easy, the precursor alone first goes on depositing at 150 °C in rev-vdW-DF2. Only bare C atoms and chains become graphite, so any other fragments can jam the face, and delay that by over 100 K.", "r²SCAN+rVV10": 448.0}, {"member": "Ir(C2H4)2Cp", "note": "None up to 923 K in rev-vdW-DF2 and RPBE. The cycles already deposit from 648 K in rev-vdW-DF2 (solid C) and 648 K in optB88-vdW (solid C), and only the favouring of that solid keeps this from counting. How much of it would form wasn't calculated. The precursor's carbon has no sink in the model's main runs, so any that stays shuts the face, and limits the growth by assumption. A lack of deposition by the precursor alone, or a window's upper end, is therefore no sign that it's stable. In the other limit, if its carbon can also become graphite with no barrier, which may be too easy, the precursor alone first goes on depositing at 400 °C in rev-vdW-DF2. Only bare C atoms and chains become graphite, so any other fragments can jam the face, and delay that by over 100 K.", "r²SCAN+rVV10": 498.0, "optB88-vdW": 898.0}, {"member": "Ir(CH2CHCH2)(CO)3", "note": "None up to 923 K in rev-vdW-DF2, optB88-vdW and RPBE. The cycles already deposit from 348 K in rev-vdW-DF2 (solid C), 348 K in optB88-vdW (solid C) and 448 K in RPBE (solid C), and only the favouring of that solid keeps this from counting. How much of it would form wasn't calculated. The precursor's carbon has no sink in the model's main runs, so any that stays shuts the face, and limits the growth by assumption. A lack of deposition by the precursor alone, or a window's upper end, is therefore no sign that it's stable. In the other limit, if its carbon can also become graphite with no barrier, which may be too easy, the precursor alone first goes on depositing at 75 °C in rev-vdW-DF2. Only bare C atoms and chains become graphite, so any other fragments can jam the face, and delay that by over 100 K. Only thresholds tell the two apart, so it may still rise in step with the dose."}, {"member": "Ir(CH2CHCH2)3", "note": "None up to 923 K in rev-vdW-DF2, optB88-vdW and RPBE. With shared crowding, 648 K. How much of it would form wasn't calculated. As the precursor lands, a ligand already lets go of much of its hold on the metal, so its binding includes that, and its first barriers aren't those of the whole molecule. Whether a search finds such a form is partly chance, and can make similar precursors' binding differ by over 2 eV. The precursor's carbon has no sink in the model's main runs, so any that stays shuts the face, and limits the growth by assumption. A lack of deposition by the precursor alone, or a window's upper end, is therefore no sign that it's stable. Only bare C atoms and chains become graphite, so any other fragments can jam the face, and delay that by over 100 K."}, {"member": "Ir(CH2CHCHCH2)Cp", "note": "None up to 923 K in rev-vdW-DF2, optB88-vdW and RPBE. The cycles already deposit from 573 K in rev-vdW-DF2 (solid C) and 598 K in optB88-vdW (solid C), and only the favouring of that solid keeps this from counting. How much of it would form wasn't calculated. The precursor's carbon has no sink in the model's main runs, so any that stays shuts the face, and limits the growth by assumption. A lack of deposition by the precursor alone, or a window's upper end, is therefore no sign that it's stable. In the other limit, if its carbon can also become graphite with no barrier, which may be too easy, the precursor alone first goes on depositing at 475 °C in rev-vdW-DF2. Only bare C atoms and chains become graphite, so any other fragments can jam the face, and delay that by over 100 K.", "r²SCAN+rVV10": 523.0}, {"member": "Ir(EtCp)(CO)2", "note": "None up to 923 K in rev-vdW-DF2, optB88-vdW and RPBE. How much of it would form wasn't calculated. At 575 °C in rev-vdW-DF2; 600 to 650 °C in r²SCAN+rVV10 the deposit rises in step with the precursor's dose, though the precursor alone deposits almost nothing. That run has only the shared steps, and may crowd the precursor's own O, N or Si differently, so either result may be false. As the precursor lands, a ligand already lets go of much of its hold on the metal, so its binding includes that, and its first barriers aren't those of the whole molecule. Whether a search finds such a form is partly chance, and can make similar precursors' binding differ by over 2 eV. The precursor's carbon has no sink in the model's main runs, so any that stays shuts the face, and limits the growth by assumption. A lack of deposition by the precursor alone, or a window's upper end, is therefore no sign that it's stable. In the other limit, if its carbon can also become graphite with no barrier, which may be too easy, the precursor alone first goes on depositing at 225 °C in rev-vdW-DF2. Only bare C atoms and chains become graphite, so any other fragments can jam the face, and delay that by over 100 K. Growth counts as self-limited at 325 and 375 to 525 °C in rev-vdW-DF2, though it's unlimited at a lower temperature. Only thresholds tell the two apart, so it may still rise in step with the dose. ", "r²SCAN+rVV10": 598.0}, {"member": "Ir(EtCp)(chd)", "note": "None up to 923 K in rev-vdW-DF2, optB88-vdW and RPBE. The cycles already deposit from 648 K in rev-vdW-DF2 (solid C) and 648 K in optB88-vdW (solid C), and only the favouring of that solid keeps this from counting. How much of it would form wasn't calculated. The precursor's carbon has no sink in the model's main runs, so any that stays shuts the face, and limits the growth by assumption. A lack of deposition by the precursor alone, or a window's upper end, is therefore no sign that it's stable. In the other limit, if its carbon can also become graphite with no barrier, which may be too easy, the precursor alone first goes on depositing at 350 °C in rev-vdW-DF2. Only bare C atoms and chains become graphite, so any other fragments can jam the face, and delay that by over 100 K.", "r²SCAN+rVV10": 648.0}, {"member": "Ir(EtCp)(cod)", "note": "None up to 923 K in rev-vdW-DF2, optB88-vdW and RPBE. The cycles already deposit from 623 K in rev-vdW-DF2 (solid C) and 573 K in optB88-vdW (solid C), and only the favouring of that solid keeps this from counting. How much of it would form wasn't calculated. The precursor's carbon has no sink in the model's main runs, so any that stays shuts the face, and limits the growth by assumption. A lack of deposition by the precursor alone, or a window's upper end, is therefore no sign that it's stable. In the other limit, if its carbon can also become graphite with no barrier, which may be too easy, the precursor alone first goes on depositing at 350 °C in rev-vdW-DF2. Only bare C atoms and chains become graphite, so any other fragments can jam the face, and delay that by over 100 K.", "r²SCAN+rVV10": 623.0}, {"member": "Ir(Me-amd)(CO)2", "note": "None up to 923 K in rev-vdW-DF2 and optB88-vdW. The cycles already deposit from 448 K in rev-vdW-DF2 (solid C), 423 K in optB88-vdW (solid C) and 448 K in RPBE (solid C), and only the favouring of that solid keeps this from counting. How much of it would form wasn't calculated. The precursor's carbon has no sink in the model's main runs, so any that stays shuts the face, and limits the growth by assumption. A lack of deposition by the precursor alone, or a window's upper end, is therefore no sign that it's stable. Only bare C atoms and chains become graphite, so any other fragments can jam the face, and delay that by over 100 K. Only thresholds tell the two apart, so it may still rise in step with the dose. ", "r²SCAN+rVV10": 423.0, "RPBE": 823.0}, {"member": "Ir(MeCp)(chd)", "note": "None up to 923 K in rev-vdW-DF2, optB88-vdW and RPBE. The cycles already deposit from 648 K in rev-vdW-DF2 (solid C) and 673 K in optB88-vdW (solid C), and only the favouring of that solid keeps this from counting. How much of it would form wasn't calculated. The precursor's carbon has no sink in the model's main runs, so any that stays shuts the face, and limits the growth by assumption. A lack of deposition by the precursor alone, or a window's upper end, is therefore no sign that it's stable. In the other limit, if its carbon can also become graphite with no barrier, which may be too easy, the precursor alone first goes on depositing at 425 °C in rev-vdW-DF2. Only bare C atoms and chains become graphite, so any other fragments can jam the face, and delay that by over 100 K.", "r²SCAN+rVV10": 648.0}, {"member": "Ir(MeCp)(cod)", "note": "None up to 923 K in rev-vdW-DF2, optB88-vdW and RPBE. The cycles already deposit from 673 K in rev-vdW-DF2 (solid C) and 648 K in optB88-vdW (solid C), and only the favouring of that solid keeps this from counting. How much of it would form wasn't calculated. The precursor's carbon has no sink in the model's main runs, so any that stays shuts the face, and limits the growth by assumption. A lack of deposition by the precursor alone, or a window's upper end, is therefore no sign that it's stable. In the other limit, if its carbon can also become graphite with no barrier, which may be too easy, the precursor alone first goes on depositing at 400 °C in rev-vdW-DF2. Only bare C atoms and chains become graphite, so any other fragments can jam the face, and delay that by over 100 K. At 325 °C in r²SCAN+rVV10 the cycles don't settle, but swing, and their mean is given. Such swings need the model's uniform layer, and may not be real.", "r²SCAN+rVV10": 623.0}, {"member": "Ir(acac)(CO)2", "note": "None up to 923 K in rev-vdW-DF2 and optB88-vdW. With shared crowding, 448 K. The cycles already deposit from 423 K in rev-vdW-DF2 (solid C) and 448 K in optB88-vdW (solid C), and only the favouring of that solid keeps this from counting. How much of it would form wasn't calculated. The precursor's carbon has no sink in the model's main runs, so any that stays shuts the face, and limits the growth by assumption. A lack of deposition by the precursor alone, or a window's upper end, is therefore no sign that it's stable. Only bare C atoms and chains become graphite, so any other fragments can jam the face, and delay that by over 100 K.", "r²SCAN+rVV10": 448.0, "RPBE": 848.0}, {"member": "Ir(acac)3", "note": "None up to 923 K in rev-vdW-DF2 and RPBE. With shared crowding, 673 K. The cycles already deposit from 473 K in rev-vdW-DF2 (solid C) and 498 K in optB88-vdW (solid C), and only the favouring of that solid keeps this from counting. How much of it would form wasn't calculated. The precursor's carbon has no sink in the model's main runs, so any that stays shuts the face, and limits the growth by assumption. A lack of deposition by the precursor alone, or a window's upper end, is therefore no sign that it's stable. In the other limit, if its carbon can also become graphite with no barrier, which may be too easy, the precursor alone first goes on depositing at 225 °C in rev-vdW-DF2. Only bare C atoms and chains become graphite, so any other fragments can jam the face, and delay that by over 100 K.", "r²SCAN+rVV10": 473.0, "optB88-vdW": 848.0}, {"member": "Ir(cod)Cp", "note": "None up to 923 K in rev-vdW-DF2 and RPBE. The cycles already deposit from 623 K in rev-vdW-DF2 (solid C) and 573 K in optB88-vdW (solid C), and only the favouring of that solid keeps this from counting. How much of it would form wasn't calculated. The precursor's carbon has no sink in the model's main runs, so any that stays shuts the face, and limits the growth by assumption. A lack of deposition by the precursor alone, or a window's upper end, is therefore no sign that it's stable. In the other limit, if its carbon can also become graphite with no barrier, which may be too easy, the precursor alone first goes on depositing at 450 °C in rev-vdW-DF2. Only bare C atoms and chains become graphite, so any other fragments can jam the face, and delay that by over 100 K. At 375 °C in r²SCAN+rVV10 the cycles don't settle, but swing, and their mean is given. Such swings need the model's uniform layer, and may not be real.", "r²SCAN+rVV10": 598.0, "optB88-vdW": 923.0}, {"member": "Ir(hfac)(CO)2", "note": "None up to 923 K in rev-vdW-DF2 and RPBE. With shared crowding, 448 K. The cycles already deposit from 448 K in rev-vdW-DF2 (solid C) and 473 K in optB88-vdW (solid C), and only the favouring of that solid keeps this from counting. How much of it would form wasn't calculated. The precursor's carbon has no sink in the model's main runs, so any that stays shuts the face, and limits the growth by assumption. A lack of deposition by the precursor alone, or a window's upper end, is therefore no sign that it's stable. In the other limit, if its carbon can also become graphite with no barrier, which may be too easy, the precursor alone still stops up to 650 °C in rev-vdW-DF2. Other residues, or fragments that don't reach bare C, can still shut the face, so that is no sign of stability either.", "r²SCAN+rVV10": 448.0, "optB88-vdW": 848.0}, {"member": "IrCl(CO)3", "note": "How much of it would form wasn't calculated. The precursor's carbon has no sink in the model's main runs, so any that stays shuts the face, and limits the growth by assumption. A lack of deposition by the precursor alone, or a window's upper end, is therefore no sign that it's stable. Only bare C atoms and chains become graphite, so any other fragments can jam the face, and delay that by over 100 K. IrCl3 (which is assumed to be as volatile as IrI3) leaves as fast as its vapour pressure in the model allows at 525 to 625 °C in rev-vdW-DF2; 575 to 650 °C in r²SCAN+rVV10; 550 to 650 °C in optB88-vdW. That rate is an upper bound, and the pressure can be several powers of ten off, so any etching, onset or end of growth there is unsure.", "rev-vdW-DF2": 498.0, "r²SCAN+rVV10": 423.0, "optB88-vdW": 473.0, "RPBE": 473.0}, {"member": "IrCl3", "note": "In rev-vdW-DF2, if it is as volatile as IrI3, IrCl3's dose is over 10,000 times its vapour pressure at 50 to 600 °C, so it would probably just condense there. The model doesn't let it, so any growth there may be false.", "RPBE": 473.0}, {"member": "IrCp(CO)2", "note": "None up to 923 K in rev-vdW-DF2. The cycles already deposit from 623 K in rev-vdW-DF2 (solid C), 648 K in optB88-vdW (solid C) and 623 K in RPBE (solid C), and only the favouring of that solid keeps this from counting. How much of it would form wasn't calculated. As the precursor lands, a ligand already lets go of much of its hold on the metal, so its binding includes that, and its first barriers aren't those of the whole molecule. Whether a search finds such a form is partly chance, and can make similar precursors' binding differ by over 2 eV. The precursor's carbon has no sink in the model's main runs, so any that stays shuts the face, and limits the growth by assumption. A lack of deposition by the precursor alone, or a window's upper end, is therefore no sign that it's stable. In the other limit, if its carbon can also become graphite with no barrier, which may be too easy, the precursor alone first goes on depositing at 450 °C in rev-vdW-DF2. Only bare C atoms and chains become graphite, so any other fragments can jam the face, and delay that by over 100 K. At 250 to 275 °C in r²SCAN+rVV10 the cycles don't settle, but swing, and their mean is given. Such swings need the model's uniform layer, and may not be real.", "r²SCAN+rVV10": 573.0, "optB88-vdW": 923.0, "RPBE": 823.0}, {"member": "IrF6", "note": "None up to 923 K in rev-vdW-DF2 and RPBE. With shared crowding, 773 K. The cycles already deposit from 798 K in rev-vdW-DF2 (solid C) and 748 K in optB88-vdW (solid C), and only the favouring of that solid keeps this from counting. How much of it would form wasn't calculated. IrF4 leaves as fast as its vapour pressure in the model allows at 50 to 75 °C in r²SCAN+rVV10; 50 °C in optB88-vdW. That rate is an upper bound, and the pressure can be several powers of ten off, so any etching, onset or end of growth there is unsure. Up to 400 °C the film is etched as IrF4 in only some functionals (350 to 400 °C in RPBE), so that may be their error. Whether the film grows up to 400 °C in rev-vdW-DF2 is reversed if a metal atom can join or leave the film with one halogen, as at a kink.", "r²SCAN+rVV10": 823.0, "optB88-vdW": 848.0}, {"member": "IrH(CO)4", "note": "None up to 923 K in rev-vdW-DF2 and r²SCAN+rVV10. Perhaps lower in optB88-vdW and RPBE. With shared crowding, 348 K. How much of it would form wasn't calculated. The precursor's carbon has no sink in the model's main runs, so any that stays shuts the face, and limits the growth by assumption. A lack of deposition by the precursor alone, or a window's upper end, is therefore no sign that it's stable. In the other limit, if its carbon can also become graphite with no barrier, which may be too easy, the precursor alone first goes on depositing at 75 °C in rev-vdW-DF2. Only bare C atoms and chains become graphite, so any other fragments can jam the face, and delay that by over 100 K."}, {"member": "IrH(PF3)4", "note": "None up to 923 K in rev-vdW-DF2, optB88-vdW and RPBE. How much of it would form wasn't calculated. Growth counts as self-limited at 400 °C in r²SCAN+rVV10, though it's unlimited at a lower temperature. Only thresholds tell the two apart, so it may still rise in step with the dose. ", "r²SCAN+rVV10": 473.0}]}, {"quantity": "the lowest temperature at which the precursor by itself goes on depositing its metal, or a carbide, nitride, oxide or phosphide of it, in K", "methods_and_checks": ["Our own mean-field simulations of thermal ALD on one face of the film, every 25 °C from 50 to 650 °C, with rate constants from plane-wave DFT: rev-vdW-DF2's structures and vibrations, and each functional's single points. Doses are 10 Pa of the precursor for 2 s and 100 Pa of each co-reactant for 10 s. optB88-vdW is close kin to rev-vdW-DF2, and RPBE has no dispersion, which can give a molecule a false barrier to landing. The model has only the film's own surface and buries free carbon only where a quantity says so, so it can miss the decomposition that ends a real window. It assumes that by-products never return, so that an uphill cycle can run, that a dose of Si or B limits itself, and that just one layer of a compound film can react in a cycle, and mixes freely. It also assumes that H and a co-reactant's own species don't crowd the precursor's, though in DFT's layers they do. Many windows rest on that, so a note gives rev-vdW-DF2's value with shared crowding where it differs. Each cycle has its own list of steps, whose choice can change a carbon-bearing precursor's growth hundreds of times, and decide whether there is any. A full layer can jam, since a step's products need their whole size in it, which can give a false lack of growth. Growth counts as the film's where it's near its composition, the precursor doesn't go on depositing with its residues, and no one foreign solid stays favoured, with over one atom a nm² of its foreign elements on the face, through all the doses (in unlimited growth, the precursor's) of the last cycle, or of most of the last ones where they swing. One usually is after some dose, so a real film may be impure. Growth doesn't count as self-limited where a longer dose of the precursor, or of a co-reactant with Al or Zn, was found to raise the deposit steeply, to several layers. All four functionals put every checked deposition from a halide, a carbonyl or RuO4 too far uphill, by about half of its enthalpy's mean size, so a lack of growth, or etching, may be false even where they agree. This model missed our pass mark against published processes (70% of each outcome right, and temperatures within 50 K, better than guessing their median and 75% in order). So did an earlier version, whose cases guided its changes. It ran at its own doses, on flat faces, and is fitted to no case, but wasn't built blind to any. Growth counted, self-limited or not, at any temperature that the paper tried, unless one foreign solid stayed favoured. The figures are rev-vdW-DF2's. Its new cases are too few for a pass. Of 6 processes that grew the metal, it grew it in 3, but all of those are just old cases with one more dose. In 6 that grew an oxide or a nitride, it grew no metal, but nothing else either. For 7 precursors, its temperatures of decomposition were a mean 219 K from the published ones (42% of the absolute temperature; +162 K with its sign), or 120 K (23%; +40 K) if their carbon can become graphite, against 85 K for guessing their median. Many of the published ones are only upper bounds, and one is disputed. On the old cases, which are no test of the changes, it grew the metal in 19 of the 24 that did (RPBE in 4, and rev-vdW-DF2 in 2 if every adsorbate crowds every other), and wrongly in 3 of the 11 that didn't. It was off by 78 K (16%; +58 K) in 18 lowest reported temperatures of growth, against 47 K for guessing, and by 267 K (50%; +255 K) in 8 of decomposition, or 126 K (24%; +37 K) with graphite, against 86 K. Temperatures outside 50 to 650 °C count as those ends, and without graphite 9 of the 15 precursors didn't decompose below 650 °C. Most of the processes that grew the metal burn the ligands of Ru, Rh or Ir, and none confirms the model's growth from a chloride, or of a silicide or an aluminide. The model also missed our pass mark on published processes for Co, Cu, Ni, Pt, W and four nitrides, with no silicide or aluminide among them. They were listed beforehand, but the model was then changed after runs on closely related cycles, and a few weren't calculated. In rev-vdW-DF2 it grew the metal in 13 of 15 that did (7 if every adsorbate crowds every other, and 4 in RPBE), though two of those were only a Cu precursor's own decomposition. The count stayed at 13 until more of nitrogen's steps were added, which made it 14, but that came after these results had been seen, so the gain is no test. It grew the metal in just 2 of 12 more that had been set aside as poorer tests. It grew a conducting nitride in 2 of 10 that did, and only from 450 °C. Of 28 that gave an oxide, another nitride or nothing, it wrongly grew the conductor in 11 (4 with that crowding), and nothing in 14. With O₂ or O₃ as the only co-reactant, all 12 processes of Co, Cu, Ni and W really gave oxides, but it gave the metal in 7. It was off by a mean 122 K (23% of the absolute temperature; +89 K with its sign) in 11 lowest reported temperatures of growth, most of all on the nitrides, against 79 K for guessing their median. In 11 temperatures of decomposition, many only bounds and none on Cu or Ni, it was off by 264 K (51%; +264 K), or 135 K (26%; +84 K) with graphite, against 66 K. Those figures count as 650 °C the 2 that didn't grow below that, and the 7 that didn't decompose (1 with graphite)."], "members": [{"member": "Ir(C2H4)2(acac)", "note": "No temperature can be given in RPBE. The precursor's carbon has no sink in the model's main runs, so any that stays shuts the face, and limits the growth by assumption. A lack of deposition by the precursor alone, or a window's upper end, is therefore no sign that it's stable. In the other limit, if its carbon can also become graphite with no barrier, which may be too easy, the precursor alone first goes on depositing at 150 °C in rev-vdW-DF2. Only bare C atoms and chains become graphite, so any other fragments can jam the face, and delay that by over 100 K.", "rev-vdW-DF2": 623.0, "r²SCAN+rVV10": 648.0, "optB88-vdW": 598.0}, {"member": "Ir(C2H4)2Cp", "note": "No temperature can be given in rev-vdW-DF2, r²SCAN+rVV10, optB88-vdW and RPBE. The precursor's carbon has no sink in the model's main runs, so any that stays shuts the face, and limits the growth by assumption. A lack of deposition by the precursor alone, or a window's upper end, is therefore no sign that it's stable. In the other limit, if its carbon can also become graphite with no barrier, which may be too easy, the precursor alone first goes on depositing at 400 °C in rev-vdW-DF2. Only bare C atoms and chains become graphite, so any other fragments can jam the face, and delay that by over 100 K."}, {"member": "Ir(CH2CHCH2)(CO)3", "note": "The precursor's carbon has no sink in the model's main runs, so any that stays shuts the face, and limits the growth by assumption. A lack of deposition by the precursor alone, or a window's upper end, is therefore no sign that it's stable. In the other limit, if its carbon can also become graphite with no barrier, which may be too easy, the precursor alone first goes on depositing at 75 °C in rev-vdW-DF2. Only bare C atoms and chains become graphite, so any other fragments can jam the face, and delay that by over 100 K.", "rev-vdW-DF2": 348.0, "optB88-vdW": 348.0, "RPBE": 473.0}, {"member": "Ir(CH2CHCH2)3", "note": "No temperature can be given in RPBE. With shared crowding, 623 K. As the precursor lands, a ligand already lets go of much of its hold on the metal, so its binding includes that, and its first barriers aren't those of the whole molecule. Whether a search finds such a form is partly chance, and can make similar precursors' binding differ by over 2 eV. The precursor's carbon has no sink in the model's main runs, so any that stays shuts the face, and limits the growth by assumption. A lack of deposition by the precursor alone, or a window's upper end, is therefore no sign that it's stable. Only bare C atoms and chains become graphite, so any other fragments can jam the face, and delay that by over 100 K.", "rev-vdW-DF2": 673.0, "r²SCAN+rVV10": 573.0, "optB88-vdW": 648.0}, {"member": "Ir(CH2CHCHCH2)Cp", "note": "No temperature can be given in RPBE. With shared crowding, 773 K. The precursor's carbon has no sink in the model's main runs, so any that stays shuts the face, and limits the growth by assumption. A lack of deposition by the precursor alone, or a window's upper end, is therefore no sign that it's stable. In the other limit, if its carbon can also become graphite with no barrier, which may be too easy, the precursor alone first goes on depositing at 475 °C in rev-vdW-DF2. Only bare C atoms and chains become graphite, so any other fragments can jam the face, and delay that by over 100 K.", "rev-vdW-DF2": 848.0, "r²SCAN+rVV10": 873.0, "optB88-vdW": 848.0}, {"member": "Ir(EtCp)(CO)2", "note": "No temperature can be given in r²SCAN+rVV10. At 575 °C in rev-vdW-DF2; 600 to 650 °C in r²SCAN+rVV10 the deposit rises in step with the precursor's dose, though the precursor alone deposits almost nothing. That run has only the shared steps, and may crowd the precursor's own O, N or Si differently, so either result may be false. As the precursor lands, a ligand already lets go of much of its hold on the metal, so its binding includes that, and its first barriers aren't those of the whole molecule. Whether a search finds such a form is partly chance, and can make similar precursors' binding differ by over 2 eV. The precursor's carbon has no sink in the model's main runs, so any that stays shuts the face, and limits the growth by assumption. A lack of deposition by the precursor alone, or a window's upper end, is therefore no sign that it's stable. In the other limit, if its carbon can also become graphite with no barrier, which may be too easy, the precursor alone first goes on depositing at 225 °C in rev-vdW-DF2. Only bare C atoms and chains become graphite, so any other fragments can jam the face, and delay that by over 100 K.", "rev-vdW-DF2": 523.0, "optB88-vdW": 473.0, "RPBE": 598.0}, {"member": "Ir(EtCp)(chd)", "note": "No temperature can be given in rev-vdW-DF2, r²SCAN+rVV10, optB88-vdW and RPBE. The precursor's carbon has no sink in the model's main runs, so any that stays shuts the face, and limits the growth by assumption. A lack of deposition by the precursor alone, or a window's upper end, is therefore no sign that it's stable. In the other limit, if its carbon can also become graphite with no barrier, which may be too easy, the precursor alone first goes on depositing at 350 °C in rev-vdW-DF2. Only bare C atoms and chains become graphite, so any other fragments can jam the face, and delay that by over 100 K."}, {"member": "Ir(EtCp)(cod)", "note": "No temperature can be given in rev-vdW-DF2, r²SCAN+rVV10, optB88-vdW and RPBE. The precursor's carbon has no sink in the model's main runs, so any that stays shuts the face, and limits the growth by assumption. A lack of deposition by the precursor alone, or a window's upper end, is therefore no sign that it's stable. In the other limit, if its carbon can also become graphite with no barrier, which may be too easy, the precursor alone first goes on depositing at 350 °C in rev-vdW-DF2. Only bare C atoms and chains become graphite, so any other fragments can jam the face, and delay that by over 100 K."}, {"member": "Ir(Me-amd)(CO)2", "note": "With shared crowding, 398 K. The precursor's carbon has no sink in the model's main runs, so any that stays shuts the face, and limits the growth by assumption. A lack of deposition by the precursor alone, or a window's upper end, is therefore no sign that it's stable. Only bare C atoms and chains become graphite, so any other fragments can jam the face, and delay that by over 100 K.", "rev-vdW-DF2": 523.0, "r²SCAN+rVV10": 548.0, "optB88-vdW": 448.0, "RPBE": 473.0}, {"member": "Ir(MeCp)(chd)", "note": "No temperature can be given in rev-vdW-DF2, r²SCAN+rVV10, optB88-vdW and RPBE. The precursor's carbon has no sink in the model's main runs, so any that stays shuts the face, and limits the growth by assumption. A lack of deposition by the precursor alone, or a window's upper end, is therefore no sign that it's stable. In the other limit, if its carbon can also become graphite with no barrier, which may be too easy, the precursor alone first goes on depositing at 425 °C in rev-vdW-DF2. Only bare C atoms and chains become graphite, so any other fragments can jam the face, and delay that by over 100 K."}, {"member": "Ir(MeCp)(cod)", "note": "No temperature can be given in rev-vdW-DF2, r²SCAN+rVV10, optB88-vdW and RPBE. The precursor's carbon has no sink in the model's main runs, so any that stays shuts the face, and limits the growth by assumption. A lack of deposition by the precursor alone, or a window's upper end, is therefore no sign that it's stable. In the other limit, if its carbon can also become graphite with no barrier, which may be too easy, the precursor alone first goes on depositing at 400 °C in rev-vdW-DF2. Only bare C atoms and chains become graphite, so any other fragments can jam the face, and delay that by over 100 K."}, {"member": "Ir(acac)(CO)2", "note": "No temperature can be given in RPBE. The precursor's carbon has no sink in the model's main runs, so any that stays shuts the face, and limits the growth by assumption. A lack of deposition by the precursor alone, or a window's upper end, is therefore no sign that it's stable. Only bare C atoms and chains become graphite, so any other fragments can jam the face, and delay that by over 100 K.", "rev-vdW-DF2": 573.0, "r²SCAN+rVV10": 598.0, "optB88-vdW": 573.0}, {"member": "Ir(acac)3", "note": "No temperature can be given in rev-vdW-DF2, r²SCAN+rVV10, optB88-vdW and RPBE. The precursor's carbon has no sink in the model's main runs, so any that stays shuts the face, and limits the growth by assumption. A lack of deposition by the precursor alone, or a window's upper end, is therefore no sign that it's stable. In the other limit, if its carbon can also become graphite with no barrier, which may be too easy, the precursor alone first goes on depositing at 225 °C in rev-vdW-DF2. Only bare C atoms and chains become graphite, so any other fragments can jam the face, and delay that by over 100 K."}, {"member": "Ir(cod)Cp", "note": "No temperature can be given in rev-vdW-DF2, r²SCAN+rVV10, optB88-vdW and RPBE. With shared crowding, 923 K. The precursor's carbon has no sink in the model's main runs, so any that stays shuts the face, and limits the growth by assumption. A lack of deposition by the precursor alone, or a window's upper end, is therefore no sign that it's stable. In the other limit, if its carbon can also become graphite with no barrier, which may be too easy, the precursor alone first goes on depositing at 450 °C in rev-vdW-DF2. Only bare C atoms and chains become graphite, so any other fragments can jam the face, and delay that by over 100 K."}, {"member": "Ir(hfac)(CO)2", "note": "No temperature can be given in rev-vdW-DF2, r²SCAN+rVV10, optB88-vdW and RPBE. The precursor's carbon has no sink in the model's main runs, so any that stays shuts the face, and limits the growth by assumption. A lack of deposition by the precursor alone, or a window's upper end, is therefore no sign that it's stable. In the other limit, if its carbon can also become graphite with no barrier, which may be too easy, the precursor alone still stops up to 650 °C in rev-vdW-DF2. Other residues, or fragments that don't reach bare C, can still shut the face, so that is no sign of stability either."}, {"member": "IrCl(CO)3", "note": "The precursor's carbon has no sink in the model's main runs, so any that stays shuts the face, and limits the growth by assumption. A lack of deposition by the precursor alone, or a window's upper end, is therefore no sign that it's stable. Only bare C atoms and chains become graphite, so any other fragments can jam the face, and delay that by over 100 K. IrCl3 (which is assumed to be as volatile as IrI3) leaves as fast as its vapour pressure in the model allows at 525 to 600 °C in rev-vdW-DF2; 575 to 650 °C in r²SCAN+rVV10; 550 to 650 °C in optB88-vdW. That rate is an upper bound, and the pressure can be several powers of ten off, so any etching, onset or end of growth there is unsure.", "rev-vdW-DF2": 473.0, "r²SCAN+rVV10": 523.0, "optB88-vdW": 498.0, "RPBE": 498.0}, {"member": "IrCl3", "note": "In rev-vdW-DF2, if it is as volatile as IrI3, IrCl3's dose is over 10,000 times its vapour pressure at 50 to 600 °C, so it would probably just condense there. The model doesn't let it, so any growth there may be false.", "rev-vdW-DF2": 498.0, "r²SCAN+rVV10": 548.0, "optB88-vdW": 498.0, "RPBE": 498.0}, {"member": "IrCp(CO)2", "note": "No temperature can be given in rev-vdW-DF2, r²SCAN+rVV10, optB88-vdW and RPBE. As the precursor lands, a ligand already lets go of much of its hold on the metal, so its binding includes that, and its first barriers aren't those of the whole molecule. Whether a search finds such a form is partly chance, and can make similar precursors' binding differ by over 2 eV. The precursor's carbon has no sink in the model's main runs, so any that stays shuts the face, and limits the growth by assumption. A lack of deposition by the precursor alone, or a window's upper end, is therefore no sign that it's stable. In the other limit, if its carbon can also become graphite with no barrier, which may be too easy, the precursor alone first goes on depositing at 450 °C in rev-vdW-DF2. Only bare C atoms and chains become graphite, so any other fragments can jam the face, and delay that by over 100 K."}, {"member": "IrF6", "note": "None up to 923 K in rev-vdW-DF2, r²SCAN+rVV10, optB88-vdW and RPBE."}, {"member": "IrH(CO)4", "note": "The precursor's carbon has no sink in the model's main runs, so any that stays shuts the face, and limits the growth by assumption. A lack of deposition by the precursor alone, or a window's upper end, is therefore no sign that it's stable. In the other limit, if its carbon can also become graphite with no barrier, which may be too easy, the precursor alone first goes on depositing at 75 °C in rev-vdW-DF2. Only bare C atoms and chains become graphite, so any other fragments can jam the face, and delay that by over 100 K.", "rev-vdW-DF2": 348.0, "optB88-vdW": 348.0, "RPBE": 348.0}, {"member": "IrH(PF3)4", "note": "None up to 923 K in rev-vdW-DF2 and RPBE.", "optB88-vdW": 448.0}]}, {"quantity": "the lowest temperature at which one dose of the precursor by itself leaves a C atom a nm² in broken ligands, in K", "methods_and_checks": ["Our own mean-field simulations of thermal ALD on one face of the film, every 25 °C from 50 to 650 °C, with rate constants from plane-wave DFT: rev-vdW-DF2's structures and vibrations, and each functional's single points. Doses are 10 Pa of the precursor for 2 s and 100 Pa of each co-reactant for 10 s. optB88-vdW is close kin to rev-vdW-DF2, and RPBE has no dispersion, which can give a molecule a false barrier to landing. The model has only the film's own surface and buries free carbon only where a quantity says so, so it can miss the decomposition that ends a real window. It assumes that by-products never return, so that an uphill cycle can run, that a dose of Si or B limits itself, and that just one layer of a compound film can react in a cycle, and mixes freely. It also assumes that H and a co-reactant's own species don't crowd the precursor's, though in DFT's layers they do. Many windows rest on that, so a note gives rev-vdW-DF2's value with shared crowding where it differs. Each cycle has its own list of steps, whose choice can change a carbon-bearing precursor's growth hundreds of times, and decide whether there is any. A full layer can jam, since a step's products need their whole size in it, which can give a false lack of growth. Growth counts as the film's where it's near its composition, the precursor doesn't go on depositing with its residues, and no one foreign solid stays favoured, with over one atom a nm² of its foreign elements on the face, through all the doses (in unlimited growth, the precursor's) of the last cycle, or of most of the last ones where they swing. One usually is after some dose, so a real film may be impure. Growth doesn't count as self-limited where a longer dose of the precursor, or of a co-reactant with Al or Zn, was found to raise the deposit steeply, to several layers. All four functionals put every checked deposition from a halide, a carbonyl or RuO4 too far uphill, by about half of its enthalpy's mean size, so a lack of growth, or etching, may be false even where they agree. This model missed our pass mark against published processes (70% of each outcome right, and temperatures within 50 K, better than guessing their median and 75% in order). So did an earlier version, whose cases guided its changes. It ran at its own doses, on flat faces, and is fitted to no case, but wasn't built blind to any. Growth counted, self-limited or not, at any temperature that the paper tried, unless one foreign solid stayed favoured. The figures are rev-vdW-DF2's. Its new cases are too few for a pass. Of 6 processes that grew the metal, it grew it in 3, but all of those are just old cases with one more dose. In 6 that grew an oxide or a nitride, it grew no metal, but nothing else either. For 7 precursors, its temperatures of decomposition were a mean 219 K from the published ones (42% of the absolute temperature; +162 K with its sign), or 120 K (23%; +40 K) if their carbon can become graphite, against 85 K for guessing their median. Many of the published ones are only upper bounds, and one is disputed. On the old cases, which are no test of the changes, it grew the metal in 19 of the 24 that did (RPBE in 4, and rev-vdW-DF2 in 2 if every adsorbate crowds every other), and wrongly in 3 of the 11 that didn't. It was off by 78 K (16%; +58 K) in 18 lowest reported temperatures of growth, against 47 K for guessing, and by 267 K (50%; +255 K) in 8 of decomposition, or 126 K (24%; +37 K) with graphite, against 86 K. Temperatures outside 50 to 650 °C count as those ends, and without graphite 9 of the 15 precursors didn't decompose below 650 °C. Most of the processes that grew the metal burn the ligands of Ru, Rh or Ir, and none confirms the model's growth from a chloride, or of a silicide or an aluminide. The model also missed our pass mark on published processes for Co, Cu, Ni, Pt, W and four nitrides, with no silicide or aluminide among them. They were listed beforehand, but the model was then changed after runs on closely related cycles, and a few weren't calculated. In rev-vdW-DF2 it grew the metal in 13 of 15 that did (7 if every adsorbate crowds every other, and 4 in RPBE), though two of those were only a Cu precursor's own decomposition. The count stayed at 13 until more of nitrogen's steps were added, which made it 14, but that came after these results had been seen, so the gain is no test. It grew the metal in just 2 of 12 more that had been set aside as poorer tests. It grew a conducting nitride in 2 of 10 that did, and only from 450 °C. Of 28 that gave an oxide, another nitride or nothing, it wrongly grew the conductor in 11 (4 with that crowding), and nothing in 14. With O₂ or O₃ as the only co-reactant, all 12 processes of Co, Cu, Ni and W really gave oxides, but it gave the metal in 7. It was off by a mean 122 K (23% of the absolute temperature; +89 K with its sign) in 11 lowest reported temperatures of growth, most of all on the nitrides, against 79 K for guessing their median. In 11 temperatures of decomposition, many only bounds and none on Cu or Ni, it was off by 264 K (51%; +264 K), or 135 K (26%; +84 K) with graphite, against 66 K. Those figures count as 650 °C the 2 that didn't grow below that, and the 7 that didn't decompose (1 with graphite)."], "members": [{"member": "Ir(C2H4)2(acac)", "note": "None up to 923 K in RPBE. Perhaps lower in rev-vdW-DF2, r²SCAN+rVV10 and optB88-vdW. The precursor's carbon has no sink in the model's main runs, so any that stays shuts the face, and limits the growth by assumption. A lack of deposition by the precursor alone, or a window's upper end, is therefore no sign that it's stable. In the other limit, if its carbon can also become graphite with no barrier, which may be too easy, the precursor alone first goes on depositing at 150 °C in rev-vdW-DF2. Only bare C atoms and chains become graphite, so any other fragments can jam the face, and delay that by over 100 K."}, {"member": "Ir(C2H4)2Cp", "note": "None up to 923 K in RPBE. Perhaps lower in rev-vdW-DF2, r²SCAN+rVV10 and optB88-vdW. The precursor's carbon has no sink in the model's main runs, so any that stays shuts the face, and limits the growth by assumption. A lack of deposition by the precursor alone, or a window's upper end, is therefore no sign that it's stable. In the other limit, if its carbon can also become graphite with no barrier, which may be too easy, the precursor alone first goes on depositing at 400 °C in rev-vdW-DF2. Only bare C atoms and chains become graphite, so any other fragments can jam the face, and delay that by over 100 K."}, {"member": "Ir(CH2CHCH2)(CO)3", "note": "Perhaps lower in rev-vdW-DF2, r²SCAN+rVV10 and optB88-vdW. With shared crowding, 398 K. The precursor's carbon has no sink in the model's main runs, so any that stays shuts the face, and limits the growth by assumption. A lack of deposition by the precursor alone, or a window's upper end, is therefore no sign that it's stable. In the other limit, if its carbon can also become graphite with no barrier, which may be too easy, the precursor alone first goes on depositing at 75 °C in rev-vdW-DF2. Only bare C atoms and chains become graphite, so any other fragments can jam the face, and delay that by over 100 K.", "RPBE": 498.0}, {"member": "Ir(CH2CHCH2)3", "note": "None up to 923 K in RPBE. Perhaps lower in rev-vdW-DF2, r²SCAN+rVV10 and optB88-vdW. As the precursor lands, a ligand already lets go of much of its hold on the metal, so its binding includes that, and its first barriers aren't those of the whole molecule. Whether a search finds such a form is partly chance, and can make similar precursors' binding differ by over 2 eV. The precursor's carbon has no sink in the model's main runs, so any that stays shuts the face, and limits the growth by assumption. A lack of deposition by the precursor alone, or a window's upper end, is therefore no sign that it's stable. Only bare C atoms and chains become graphite, so any other fragments can jam the face, and delay that by over 100 K."}, {"member": "Ir(CH2CHCHCH2)Cp", "note": "None up to 923 K in RPBE. Perhaps lower in rev-vdW-DF2, r²SCAN+rVV10 and optB88-vdW. The precursor's carbon has no sink in the model's main runs, so any that stays shuts the face, and limits the growth by assumption. A lack of deposition by the precursor alone, or a window's upper end, is therefore no sign that it's stable. In the other limit, if its carbon can also become graphite with no barrier, which may be too easy, the precursor alone first goes on depositing at 475 °C in rev-vdW-DF2. Only bare C atoms and chains become graphite, so any other fragments can jam the face, and delay that by over 100 K."}, {"member": "Ir(EtCp)(CO)2", "note": "Perhaps lower in rev-vdW-DF2, r²SCAN+rVV10 and optB88-vdW. At 575 °C in rev-vdW-DF2; 600 to 650 °C in r²SCAN+rVV10 the deposit rises in step with the precursor's dose, though the precursor alone deposits almost nothing. That run has only the shared steps, and may crowd the precursor's own O, N or Si differently, so either result may be false. As the precursor lands, a ligand already lets go of much of its hold on the metal, so its binding includes that, and its first barriers aren't those of the whole molecule. Whether a search finds such a form is partly chance, and can make similar precursors' binding differ by over 2 eV. The precursor's carbon has no sink in the model's main runs, so any that stays shuts the face, and limits the growth by assumption. A lack of deposition by the precursor alone, or a window's upper end, is therefore no sign that it's stable. In the other limit, if its carbon can also become graphite with no barrier, which may be too easy, the precursor alone first goes on depositing at 225 °C in rev-vdW-DF2. Only bare C atoms and chains become graphite, so any other fragments can jam the face, and delay that by over 100 K.", "RPBE": 523.0}, {"member": "Ir(EtCp)(chd)", "note": "None up to 923 K in RPBE. Perhaps lower in rev-vdW-DF2, r²SCAN+rVV10 and optB88-vdW. The precursor's carbon has no sink in the model's main runs, so any that stays shuts the face, and limits the growth by assumption. A lack of deposition by the precursor alone, or a window's upper end, is therefore no sign that it's stable. In the other limit, if its carbon can also become graphite with no barrier, which may be too easy, the precursor alone first goes on depositing at 350 °C in rev-vdW-DF2. Only bare C atoms and chains become graphite, so any other fragments can jam the face, and delay that by over 100 K."}, {"member": "Ir(EtCp)(cod)", "note": "None up to 923 K in RPBE. Perhaps lower in rev-vdW-DF2, r²SCAN+rVV10 and optB88-vdW. The precursor's carbon has no sink in the model's main runs, so any that stays shuts the face, and limits the growth by assumption. A lack of deposition by the precursor alone, or a window's upper end, is therefore no sign that it's stable. In the other limit, if its carbon can also become graphite with no barrier, which may be too easy, the precursor alone first goes on depositing at 350 °C in rev-vdW-DF2. Only bare C atoms and chains become graphite, so any other fragments can jam the face, and delay that by over 100 K."}, {"member": "Ir(Me-amd)(CO)2", "note": "Perhaps lower in rev-vdW-DF2, r²SCAN+rVV10 and optB88-vdW. The precursor's carbon has no sink in the model's main runs, so any that stays shuts the face, and limits the growth by assumption. A lack of deposition by the precursor alone, or a window's upper end, is therefore no sign that it's stable. Only bare C atoms and chains become graphite, so any other fragments can jam the face, and delay that by over 100 K.", "RPBE": 448.0}, {"member": "Ir(MeCp)(chd)", "note": "None up to 923 K in RPBE. Perhaps lower in rev-vdW-DF2, r²SCAN+rVV10 and optB88-vdW. The precursor's carbon has no sink in the model's main runs, so any that stays shuts the face, and limits the growth by assumption. A lack of deposition by the precursor alone, or a window's upper end, is therefore no sign that it's stable. In the other limit, if its carbon can also become graphite with no barrier, which may be too easy, the precursor alone first goes on depositing at 425 °C in rev-vdW-DF2. Only bare C atoms and chains become graphite, so any other fragments can jam the face, and delay that by over 100 K."}, {"member": "Ir(MeCp)(cod)", "note": "None up to 923 K in RPBE. Perhaps lower in rev-vdW-DF2, r²SCAN+rVV10 and optB88-vdW. The precursor's carbon has no sink in the model's main runs, so any that stays shuts the face, and limits the growth by assumption. A lack of deposition by the precursor alone, or a window's upper end, is therefore no sign that it's stable. In the other limit, if its carbon can also become graphite with no barrier, which may be too easy, the precursor alone first goes on depositing at 400 °C in rev-vdW-DF2. Only bare C atoms and chains become graphite, so any other fragments can jam the face, and delay that by over 100 K."}, {"member": "Ir(acac)(CO)2", "note": "None up to 923 K in RPBE. Perhaps lower in rev-vdW-DF2, r²SCAN+rVV10 and optB88-vdW. The precursor's carbon has no sink in the model's main runs, so any that stays shuts the face, and limits the growth by assumption. A lack of deposition by the precursor alone, or a window's upper end, is therefore no sign that it's stable. Only bare C atoms and chains become graphite, so any other fragments can jam the face, and delay that by over 100 K."}, {"member": "Ir(acac)3", "note": "None up to 923 K in RPBE. Perhaps lower in rev-vdW-DF2, r²SCAN+rVV10 and optB88-vdW. The precursor's carbon has no sink in the model's main runs, so any that stays shuts the face, and limits the growth by assumption. A lack of deposition by the precursor alone, or a window's upper end, is therefore no sign that it's stable. In the other limit, if its carbon can also become graphite with no barrier, which may be too easy, the precursor alone first goes on depositing at 225 °C in rev-vdW-DF2. Only bare C atoms and chains become graphite, so any other fragments can jam the face, and delay that by over 100 K."}, {"member": "Ir(cod)Cp", "note": "None up to 923 K in RPBE. Perhaps lower in rev-vdW-DF2, r²SCAN+rVV10 and optB88-vdW. The precursor's carbon has no sink in the model's main runs, so any that stays shuts the face, and limits the growth by assumption. A lack of deposition by the precursor alone, or a window's upper end, is therefore no sign that it's stable. In the other limit, if its carbon can also become graphite with no barrier, which may be too easy, the precursor alone first goes on depositing at 450 °C in rev-vdW-DF2. Only bare C atoms and chains become graphite, so any other fragments can jam the face, and delay that by over 100 K."}, {"member": "Ir(hfac)(CO)2", "note": "None up to 923 K in RPBE. Perhaps lower in rev-vdW-DF2, r²SCAN+rVV10 and optB88-vdW. The precursor's carbon has no sink in the model's main runs, so any that stays shuts the face, and limits the growth by assumption. A lack of deposition by the precursor alone, or a window's upper end, is therefore no sign that it's stable. In the other limit, if its carbon can also become graphite with no barrier, which may be too easy, the precursor alone still stops up to 650 °C in rev-vdW-DF2. Other residues, or fragments that don't reach bare C, can still shut the face, so that is no sign of stability either."}, {"member": "IrCl(CO)3", "note": "None up to 923 K in rev-vdW-DF2, r²SCAN+rVV10, optB88-vdW and RPBE. The precursor's carbon has no sink in the model's main runs, so any that stays shuts the face, and limits the growth by assumption. A lack of deposition by the precursor alone, or a window's upper end, is therefore no sign that it's stable. Only bare C atoms and chains become graphite, so any other fragments can jam the face, and delay that by over 100 K. IrCl3 (which is assumed to be as volatile as IrI3) leaves as fast as its vapour pressure in the model allows at 525 to 600 °C in rev-vdW-DF2; 575 to 650 °C in r²SCAN+rVV10; 550 to 650 °C in optB88-vdW. That rate is an upper bound, and the pressure can be several powers of ten off, so any etching, onset or end of growth there is unsure."}, {"member": "IrCp(CO)2", "note": "Perhaps lower in rev-vdW-DF2, r²SCAN+rVV10 and optB88-vdW. As the precursor lands, a ligand already lets go of much of its hold on the metal, so its binding includes that, and its first barriers aren't those of the whole molecule. Whether a search finds such a form is partly chance, and can make similar precursors' binding differ by over 2 eV. The precursor's carbon has no sink in the model's main runs, so any that stays shuts the face, and limits the growth by assumption. A lack of deposition by the precursor alone, or a window's upper end, is therefore no sign that it's stable. In the other limit, if its carbon can also become graphite with no barrier, which may be too easy, the precursor alone first goes on depositing at 450 °C in rev-vdW-DF2. Only bare C atoms and chains become graphite, so any other fragments can jam the face, and delay that by over 100 K.", "RPBE": 598.0}, {"member": "IrH(CO)4", "note": "None up to 923 K in rev-vdW-DF2, r²SCAN+rVV10, optB88-vdW and RPBE. The precursor's carbon has no sink in the model's main runs, so any that stays shuts the face, and limits the growth by assumption. A lack of deposition by the precursor alone, or a window's upper end, is therefore no sign that it's stable. In the other limit, if its carbon can also become graphite with no barrier, which may be too easy, the precursor alone first goes on depositing at 75 °C in rev-vdW-DF2. Only bare C atoms and chains become graphite, so any other fragments can jam the face, and delay that by over 100 K."}]}, {"quantity": "the lowest temperature at which the precursor by itself goes on depositing if its carbon can also become graphite with no barrier, in K", "methods_and_checks": ["Our own mean-field simulations of thermal ALD on one face of the film, every 25 °C from 50 to 650 °C, with rate constants from plane-wave DFT: rev-vdW-DF2's structures and vibrations, and each functional's single points. Doses are 10 Pa of the precursor for 2 s and 100 Pa of each co-reactant for 10 s. optB88-vdW is close kin to rev-vdW-DF2, and RPBE has no dispersion, which can give a molecule a false barrier to landing. The model has only the film's own surface and buries free carbon only where a quantity says so, so it can miss the decomposition that ends a real window. It assumes that by-products never return, so that an uphill cycle can run, that a dose of Si or B limits itself, and that just one layer of a compound film can react in a cycle, and mixes freely. It also assumes that H and a co-reactant's own species don't crowd the precursor's, though in DFT's layers they do. Many windows rest on that, so a note gives rev-vdW-DF2's value with shared crowding where it differs. Each cycle has its own list of steps, whose choice can change a carbon-bearing precursor's growth hundreds of times, and decide whether there is any. A full layer can jam, since a step's products need their whole size in it, which can give a false lack of growth. Growth counts as the film's where it's near its composition, the precursor doesn't go on depositing with its residues, and no one foreign solid stays favoured, with over one atom a nm² of its foreign elements on the face, through all the doses (in unlimited growth, the precursor's) of the last cycle, or of most of the last ones where they swing. One usually is after some dose, so a real film may be impure. Growth doesn't count as self-limited where a longer dose of the precursor, or of a co-reactant with Al or Zn, was found to raise the deposit steeply, to several layers. All four functionals put every checked deposition from a halide, a carbonyl or RuO4 too far uphill, by about half of its enthalpy's mean size, so a lack of growth, or etching, may be false even where they agree. This model missed our pass mark against published processes (70% of each outcome right, and temperatures within 50 K, better than guessing their median and 75% in order). So did an earlier version, whose cases guided its changes. It ran at its own doses, on flat faces, and is fitted to no case, but wasn't built blind to any. Growth counted, self-limited or not, at any temperature that the paper tried, unless one foreign solid stayed favoured. The figures are rev-vdW-DF2's. Its new cases are too few for a pass. Of 6 processes that grew the metal, it grew it in 3, but all of those are just old cases with one more dose. In 6 that grew an oxide or a nitride, it grew no metal, but nothing else either. For 7 precursors, its temperatures of decomposition were a mean 219 K from the published ones (42% of the absolute temperature; +162 K with its sign), or 120 K (23%; +40 K) if their carbon can become graphite, against 85 K for guessing their median. Many of the published ones are only upper bounds, and one is disputed. On the old cases, which are no test of the changes, it grew the metal in 19 of the 24 that did (RPBE in 4, and rev-vdW-DF2 in 2 if every adsorbate crowds every other), and wrongly in 3 of the 11 that didn't. It was off by 78 K (16%; +58 K) in 18 lowest reported temperatures of growth, against 47 K for guessing, and by 267 K (50%; +255 K) in 8 of decomposition, or 126 K (24%; +37 K) with graphite, against 86 K. Temperatures outside 50 to 650 °C count as those ends, and without graphite 9 of the 15 precursors didn't decompose below 650 °C. Most of the processes that grew the metal burn the ligands of Ru, Rh or Ir, and none confirms the model's growth from a chloride, or of a silicide or an aluminide. The model also missed our pass mark on published processes for Co, Cu, Ni, Pt, W and four nitrides, with no silicide or aluminide among them. They were listed beforehand, but the model was then changed after runs on closely related cycles, and a few weren't calculated. In rev-vdW-DF2 it grew the metal in 13 of 15 that did (7 if every adsorbate crowds every other, and 4 in RPBE), though two of those were only a Cu precursor's own decomposition. The count stayed at 13 until more of nitrogen's steps were added, which made it 14, but that came after these results had been seen, so the gain is no test. It grew the metal in just 2 of 12 more that had been set aside as poorer tests. It grew a conducting nitride in 2 of 10 that did, and only from 450 °C. Of 28 that gave an oxide, another nitride or nothing, it wrongly grew the conductor in 11 (4 with that crowding), and nothing in 14. With O₂ or O₃ as the only co-reactant, all 12 processes of Co, Cu, Ni and W really gave oxides, but it gave the metal in 7. It was off by a mean 122 K (23% of the absolute temperature; +89 K with its sign) in 11 lowest reported temperatures of growth, most of all on the nitrides, against 79 K for guessing their median. In 11 temperatures of decomposition, many only bounds and none on Cu or Ni, it was off by 264 K (51%; +264 K), or 135 K (26%; +84 K) with graphite, against 66 K. Those figures count as 650 °C the 2 that didn't grow below that, and the 7 that didn't decompose (1 with graphite)."], "members": [{"member": "Ir(C2H4)2(acac)", "note": "No temperature can be given in RPBE. With shared crowding, 448 K. The precursor's carbon has no sink in the model's main runs, so any that stays shuts the face, and limits the growth by assumption. A lack of deposition by the precursor alone, or a window's upper end, is therefore no sign that it's stable. In the other limit, if its carbon can also become graphite with no barrier, which may be too easy, the precursor alone first goes on depositing at 150 °C in rev-vdW-DF2. Only bare C atoms and chains become graphite, so any other fragments can jam the face, and delay that by over 100 K.", "rev-vdW-DF2": 423.0, "r²SCAN+rVV10": 473.0, "optB88-vdW": 423.0}, {"member": "Ir(C2H4)2Cp", "note": "No temperature can be given in RPBE. The precursor's carbon has no sink in the model's main runs, so any that stays shuts the face, and limits the growth by assumption. A lack of deposition by the precursor alone, or a window's upper end, is therefore no sign that it's stable. In the other limit, if its carbon can also become graphite with no barrier, which may be too easy, the precursor alone first goes on depositing at 400 °C in rev-vdW-DF2. Only bare C atoms and chains become graphite, so any other fragments can jam the face, and delay that by over 100 K.", "rev-vdW-DF2": 673.0, "r²SCAN+rVV10": 698.0, "optB88-vdW": 673.0}, {"member": "Ir(CH2CHCH2)(CO)3", "note": "The precursor's carbon has no sink in the model's main runs, so any that stays shuts the face, and limits the growth by assumption. A lack of deposition by the precursor alone, or a window's upper end, is therefore no sign that it's stable. In the other limit, if its carbon can also become graphite with no barrier, which may be too easy, the precursor alone first goes on depositing at 75 °C in rev-vdW-DF2. Only bare C atoms and chains become graphite, so any other fragments can jam the face, and delay that by over 100 K.", "rev-vdW-DF2": 348.0, "optB88-vdW": 348.0, "RPBE": 473.0}, {"member": "Ir(CH2CHCH2)3", "note": "No temperature can be given in RPBE. As the precursor lands, a ligand already lets go of much of its hold on the metal, so its binding includes that, and its first barriers aren't those of the whole molecule. Whether a search finds such a form is partly chance, and can make similar precursors' binding differ by over 2 eV. The precursor's carbon has no sink in the model's main runs, so any that stays shuts the face, and limits the growth by assumption. A lack of deposition by the precursor alone, or a window's upper end, is therefore no sign that it's stable. Only bare C atoms and chains become graphite, so any other fragments can jam the face, and delay that by over 100 K.", "rev-vdW-DF2": 473.0, "r²SCAN+rVV10": 523.0, "optB88-vdW": 473.0}, {"member": "Ir(CH2CHCHCH2)Cp", "note": "No temperature can be given in RPBE. With shared crowding, 723 K. The precursor's carbon has no sink in the model's main runs, so any that stays shuts the face, and limits the growth by assumption. A lack of deposition by the precursor alone, or a window's upper end, is therefore no sign that it's stable. In the other limit, if its carbon can also become graphite with no barrier, which may be too easy, the precursor alone first goes on depositing at 475 °C in rev-vdW-DF2. Only bare C atoms and chains become graphite, so any other fragments can jam the face, and delay that by over 100 K.", "rev-vdW-DF2": 748.0, "r²SCAN+rVV10": 773.0, "optB88-vdW": 748.0}, {"member": "Ir(EtCp)(CO)2", "note": "At 575 °C in rev-vdW-DF2; 600 to 650 °C in r²SCAN+rVV10 the deposit rises in step with the precursor's dose, though the precursor alone deposits almost nothing. That run has only the shared steps, and may crowd the precursor's own O, N or Si differently, so either result may be false. As the precursor lands, a ligand already lets go of much of its hold on the metal, so its binding includes that, and its first barriers aren't those of the whole molecule. Whether a search finds such a form is partly chance, and can make similar precursors' binding differ by over 2 eV. The precursor's carbon has no sink in the model's main runs, so any that stays shuts the face, and limits the growth by assumption. A lack of deposition by the precursor alone, or a window's upper end, is therefore no sign that it's stable. In the other limit, if its carbon can also become graphite with no barrier, which may be too easy, the precursor alone first goes on depositing at 225 °C in rev-vdW-DF2. Only bare C atoms and chains become graphite, so any other fragments can jam the face, and delay that by over 100 K.", "rev-vdW-DF2": 498.0, "r²SCAN+rVV10": 573.0, "optB88-vdW": 473.0, "RPBE": 598.0}, {"member": "Ir(EtCp)(chd)", "note": "No temperature can be given in RPBE. The precursor's carbon has no sink in the model's main runs, so any that stays shuts the face, and limits the growth by assumption. A lack of deposition by the precursor alone, or a window's upper end, is therefore no sign that it's stable. In the other limit, if its carbon can also become graphite with no barrier, which may be too easy, the precursor alone first goes on depositing at 350 °C in rev-vdW-DF2. Only bare C atoms and chains become graphite, so any other fragments can jam the face, and delay that by over 100 K.", "rev-vdW-DF2": 623.0, "r²SCAN+rVV10": 673.0, "optB88-vdW": 623.0}, {"member": "Ir(EtCp)(cod)", "note": "No temperature can be given in RPBE. The precursor's carbon has no sink in the model's main runs, so any that stays shuts the face, and limits the growth by assumption. A lack of deposition by the precursor alone, or a window's upper end, is therefore no sign that it's stable. In the other limit, if its carbon can also become graphite with no barrier, which may be too easy, the precursor alone first goes on depositing at 350 °C in rev-vdW-DF2. Only bare C atoms and chains become graphite, so any other fragments can jam the face, and delay that by over 100 K.", "rev-vdW-DF2": 623.0, "r²SCAN+rVV10": 698.0, "optB88-vdW": 623.0}, {"member": "Ir(Me-amd)(CO)2", "note": "With shared crowding, 398 K. The precursor's carbon has no sink in the model's main runs, so any that stays shuts the face, and limits the growth by assumption. A lack of deposition by the precursor alone, or a window's upper end, is therefore no sign that it's stable. Only bare C atoms and chains become graphite, so any other fragments can jam the face, and delay that by over 100 K.", "rev-vdW-DF2": 448.0, "r²SCAN+rVV10": 498.0, "optB88-vdW": 448.0, "RPBE": 473.0}, {"member": "Ir(MeCp)(chd)", "note": "No temperature can be given in RPBE. With shared crowding, 673 K. The precursor's carbon has no sink in the model's main runs, so any that stays shuts the face, and limits the growth by assumption. A lack of deposition by the precursor alone, or a window's upper end, is therefore no sign that it's stable. In the other limit, if its carbon can also become graphite with no barrier, which may be too easy, the precursor alone first goes on depositing at 425 °C in rev-vdW-DF2. Only bare C atoms and chains become graphite, so any other fragments can jam the face, and delay that by over 100 K.", "rev-vdW-DF2": 698.0, "r²SCAN+rVV10": 748.0, "optB88-vdW": 673.0}, {"member": "Ir(MeCp)(cod)", "note": "No temperature can be given in RPBE. With shared crowding, 648 K. The precursor's carbon has no sink in the model's main runs, so any that stays shuts the face, and limits the growth by assumption. A lack of deposition by the precursor alone, or a window's upper end, is therefore no sign that it's stable. In the other limit, if its carbon can also become graphite with no barrier, which may be too easy, the precursor alone first goes on depositing at 400 °C in rev-vdW-DF2. Only bare C atoms and chains become graphite, so any other fragments can jam the face, and delay that by over 100 K.", "rev-vdW-DF2": 673.0, "r²SCAN+rVV10": 673.0, "optB88-vdW": 773.0}, {"member": "Ir(acac)(CO)2", "note": "The precursor's carbon has no sink in the model's main runs, so any that stays shuts the face, and limits the growth by assumption. A lack of deposition by the precursor alone, or a window's upper end, is therefore no sign that it's stable. Only bare C atoms and chains become graphite, so any other fragments can jam the face, and delay that by over 100 K.", "rev-vdW-DF2": 448.0, "r²SCAN+rVV10": 473.0, "optB88-vdW": 448.0, "RPBE": 523.0}, {"member": "Ir(acac)3", "note": "No temperature can be given in RPBE. The precursor's carbon has no sink in the model's main runs, so any that stays shuts the face, and limits the growth by assumption. A lack of deposition by the precursor alone, or a window's upper end, is therefore no sign that it's stable. In the other limit, if its carbon can also become graphite with no barrier, which may be too easy, the precursor alone first goes on depositing at 225 °C in rev-vdW-DF2. Only bare C atoms and chains become graphite, so any other fragments can jam the face, and delay that by over 100 K.", "rev-vdW-DF2": 498.0, "r²SCAN+rVV10": 548.0, "optB88-vdW": 498.0}, {"member": "Ir(cod)Cp", "note": "No temperature can be given in RPBE. With shared crowding, 698 K. The precursor's carbon has no sink in the model's main runs, so any that stays shuts the face, and limits the growth by assumption. A lack of deposition by the precursor alone, or a window's upper end, is therefore no sign that it's stable. In the other limit, if its carbon can also become graphite with no barrier, which may be too easy, the precursor alone first goes on depositing at 450 °C in rev-vdW-DF2. Only bare C atoms and chains become graphite, so any other fragments can jam the face, and delay that by over 100 K.", "rev-vdW-DF2": 723.0, "r²SCAN+rVV10": 773.0, "optB88-vdW": 748.0}, {"member": "Ir(hfac)(CO)2", "note": "No temperature can be given in rev-vdW-DF2, r²SCAN+rVV10, optB88-vdW and RPBE. The precursor's carbon has no sink in the model's main runs, so any that stays shuts the face, and limits the growth by assumption. A lack of deposition by the precursor alone, or a window's upper end, is therefore no sign that it's stable. In the other limit, if its carbon can also become graphite with no barrier, which may be too easy, the precursor alone still stops up to 650 °C in rev-vdW-DF2. Other residues, or fragments that don't reach bare C, can still shut the face, so that is no sign of stability either."}, {"member": "IrCl(CO)3", "note": "The precursor's carbon has no sink in the model's main runs, so any that stays shuts the face, and limits the growth by assumption. A lack of deposition by the precursor alone, or a window's upper end, is therefore no sign that it's stable. Only bare C atoms and chains become graphite, so any other fragments can jam the face, and delay that by over 100 K. IrCl3 (which is assumed to be as volatile as IrI3) leaves as fast as its vapour pressure in the model allows at 525 to 600 °C in rev-vdW-DF2; 575 to 650 °C in r²SCAN+rVV10; 550 to 650 °C in optB88-vdW. That rate is an upper bound, and the pressure can be several powers of ten off, so any etching, onset or end of growth there is unsure.", "rev-vdW-DF2": 473.0, "r²SCAN+rVV10": 523.0, "optB88-vdW": 498.0, "RPBE": 498.0}, {"member": "IrCp(CO)2", "note": "As the precursor lands, a ligand already lets go of much of its hold on the metal, so its binding includes that, and its first barriers aren't those of the whole molecule. Whether a search finds such a form is partly chance, and can make similar precursors' binding differ by over 2 eV. The precursor's carbon has no sink in the model's main runs, so any that stays shuts the face, and limits the growth by assumption. A lack of deposition by the precursor alone, or a window's upper end, is therefore no sign that it's stable. In the other limit, if its carbon can also become graphite with no barrier, which may be too easy, the precursor alone first goes on depositing at 450 °C in rev-vdW-DF2. Only bare C atoms and chains become graphite, so any other fragments can jam the face, and delay that by over 100 K.", "rev-vdW-DF2": 723.0, "r²SCAN+rVV10": 748.0, "optB88-vdW": 723.0, "RPBE": 673.0}, {"member": "IrH(CO)4", "note": "The precursor's carbon has no sink in the model's main runs, so any that stays shuts the face, and limits the growth by assumption. A lack of deposition by the precursor alone, or a window's upper end, is therefore no sign that it's stable. In the other limit, if its carbon can also become graphite with no barrier, which may be too easy, the precursor alone first goes on depositing at 75 °C in rev-vdW-DF2. Only bare C atoms and chains become graphite, so any other fragments can jam the face, and delay that by over 100 K.", "rev-vdW-DF2": 348.0, "optB88-vdW": 348.0, "RPBE": 348.0}]}, {"quantity": "the width of the film's window of self-limited growth up to 400 °C, in K (25 for each temperature in it)", "methods_and_checks": ["Our own mean-field simulations of thermal ALD on one face of the film, every 25 °C from 50 to 650 °C, with rate constants from plane-wave DFT: rev-vdW-DF2's structures and vibrations, and each functional's single points. Doses are 10 Pa of the precursor for 2 s and 100 Pa of each co-reactant for 10 s. optB88-vdW is close kin to rev-vdW-DF2, and RPBE has no dispersion, which can give a molecule a false barrier to landing. The model has only the film's own surface and buries free carbon only where a quantity says so, so it can miss the decomposition that ends a real window. It assumes that by-products never return, so that an uphill cycle can run, that a dose of Si or B limits itself, and that just one layer of a compound film can react in a cycle, and mixes freely. It also assumes that H and a co-reactant's own species don't crowd the precursor's, though in DFT's layers they do. Many windows rest on that, so a note gives rev-vdW-DF2's value with shared crowding where it differs. Each cycle has its own list of steps, whose choice can change a carbon-bearing precursor's growth hundreds of times, and decide whether there is any. A full layer can jam, since a step's products need their whole size in it, which can give a false lack of growth. Growth counts as the film's where it's near its composition, the precursor doesn't go on depositing with its residues, and no one foreign solid stays favoured, with over one atom a nm² of its foreign elements on the face, through all the doses (in unlimited growth, the precursor's) of the last cycle, or of most of the last ones where they swing. One usually is after some dose, so a real film may be impure. Growth doesn't count as self-limited where a longer dose of the precursor, or of a co-reactant with Al or Zn, was found to raise the deposit steeply, to several layers. All four functionals put every checked deposition from a halide, a carbonyl or RuO4 too far uphill, by about half of its enthalpy's mean size, so a lack of growth, or etching, may be false even where they agree. This model missed our pass mark against published processes (70% of each outcome right, and temperatures within 50 K, better than guessing their median and 75% in order). So did an earlier version, whose cases guided its changes. It ran at its own doses, on flat faces, and is fitted to no case, but wasn't built blind to any. Growth counted, self-limited or not, at any temperature that the paper tried, unless one foreign solid stayed favoured. The figures are rev-vdW-DF2's. Its new cases are too few for a pass. Of 6 processes that grew the metal, it grew it in 3, but all of those are just old cases with one more dose. In 6 that grew an oxide or a nitride, it grew no metal, but nothing else either. For 7 precursors, its temperatures of decomposition were a mean 219 K from the published ones (42% of the absolute temperature; +162 K with its sign), or 120 K (23%; +40 K) if their carbon can become graphite, against 85 K for guessing their median. Many of the published ones are only upper bounds, and one is disputed. On the old cases, which are no test of the changes, it grew the metal in 19 of the 24 that did (RPBE in 4, and rev-vdW-DF2 in 2 if every adsorbate crowds every other), and wrongly in 3 of the 11 that didn't. It was off by 78 K (16%; +58 K) in 18 lowest reported temperatures of growth, against 47 K for guessing, and by 267 K (50%; +255 K) in 8 of decomposition, or 126 K (24%; +37 K) with graphite, against 86 K. Temperatures outside 50 to 650 °C count as those ends, and without graphite 9 of the 15 precursors didn't decompose below 650 °C. Most of the processes that grew the metal burn the ligands of Ru, Rh or Ir, and none confirms the model's growth from a chloride, or of a silicide or an aluminide. The model also missed our pass mark on published processes for Co, Cu, Ni, Pt, W and four nitrides, with no silicide or aluminide among them. They were listed beforehand, but the model was then changed after runs on closely related cycles, and a few weren't calculated. In rev-vdW-DF2 it grew the metal in 13 of 15 that did (7 if every adsorbate crowds every other, and 4 in RPBE), though two of those were only a Cu precursor's own decomposition. The count stayed at 13 until more of nitrogen's steps were added, which made it 14, but that came after these results had been seen, so the gain is no test. It grew the metal in just 2 of 12 more that had been set aside as poorer tests. It grew a conducting nitride in 2 of 10 that did, and only from 450 °C. Of 28 that gave an oxide, another nitride or nothing, it wrongly grew the conductor in 11 (4 with that crowding), and nothing in 14. With O₂ or O₃ as the only co-reactant, all 12 processes of Co, Cu, Ni and W really gave oxides, but it gave the metal in 7. It was off by a mean 122 K (23% of the absolute temperature; +89 K with its sign) in 11 lowest reported temperatures of growth, most of all on the nitrides, against 79 K for guessing their median. In 11 temperatures of decomposition, many only bounds and none on Cu or Ni, it was off by 264 K (51%; +264 K), or 135 K (26%; +84 K) with graphite, against 66 K. Those figures count as 650 °C the 2 that didn't grow below that, and the 7 that didn't decompose (1 with graphite)."], "members": [{"member": "Ir(C2H4)2(acac)", "note": "With shared crowding, 100 K. The precursor's carbon has no sink in the model's main runs, so any that stays shuts the face, and limits the growth by assumption. A lack of deposition by the precursor alone, or a window's upper end, is therefore no sign that it's stable. In the other limit, if its carbon can also become graphite with no barrier, which may be too easy, the precursor alone first goes on depositing at 150 °C in rev-vdW-DF2. Only bare C atoms and chains become graphite, so any other fragments can jam the face, and delay that by over 100 K.", "rev-vdW-DF2": 0.0, "r²SCAN+rVV10": 250.0, "optB88-vdW": 0.0, "RPBE": 0.0}, {"member": "Ir(C2H4)2Cp", "note": "The precursor's carbon has no sink in the model's main runs, so any that stays shuts the face, and limits the growth by assumption. A lack of deposition by the precursor alone, or a window's upper end, is therefore no sign that it's stable. In the other limit, if its carbon can also become graphite with no barrier, which may be too easy, the precursor alone first goes on depositing at 400 °C in rev-vdW-DF2. Only bare C atoms and chains become graphite, so any other fragments can jam the face, and delay that by over 100 K.", "rev-vdW-DF2": 0.0, "optB88-vdW": 0.0, "RPBE": 0.0}, {"member": "Ir(CH2CHCH2)(CO)3", "note": "The precursor's carbon has no sink in the model's main runs, so any that stays shuts the face, and limits the growth by assumption. A lack of deposition by the precursor alone, or a window's upper end, is therefore no sign that it's stable. In the other limit, if its carbon can also become graphite with no barrier, which may be too easy, the precursor alone first goes on depositing at 75 °C in rev-vdW-DF2. Only bare C atoms and chains become graphite, so any other fragments can jam the face, and delay that by over 100 K. Only thresholds tell the two apart, so it may still rise in step with the dose.", "rev-vdW-DF2": 0.0, "optB88-vdW": 0.0, "RPBE": 0.0}, {"member": "Ir(CH2CHCH2)3", "note": "With shared crowding, 25 K. As the precursor lands, a ligand already lets go of much of its hold on the metal, so its binding includes that, and its first barriers aren't those of the whole molecule. Whether a search finds such a form is partly chance, and can make similar precursors' binding differ by over 2 eV. The precursor's carbon has no sink in the model's main runs, so any that stays shuts the face, and limits the growth by assumption. A lack of deposition by the precursor alone, or a window's upper end, is therefore no sign that it's stable. Only bare C atoms and chains become graphite, so any other fragments can jam the face, and delay that by over 100 K.", "rev-vdW-DF2": 0.0, "r²SCAN+rVV10": 225.0, "optB88-vdW": 0.0, "RPBE": 0.0}, {"member": "Ir(CH2CHCHCH2)Cp", "note": "The precursor's carbon has no sink in the model's main runs, so any that stays shuts the face, and limits the growth by assumption. A lack of deposition by the precursor alone, or a window's upper end, is therefore no sign that it's stable. In the other limit, if its carbon can also become graphite with no barrier, which may be too easy, the precursor alone first goes on depositing at 475 °C in rev-vdW-DF2. Only bare C atoms and chains become graphite, so any other fragments can jam the face, and delay that by over 100 K.", "rev-vdW-DF2": 0.0, "optB88-vdW": 0.0, "RPBE": 0.0}, {"member": "Ir(EtCp)(CO)2", "note": "At 575 °C in rev-vdW-DF2; 600 to 650 °C in r²SCAN+rVV10 the deposit rises in step with the precursor's dose, though the precursor alone deposits almost nothing. That run has only the shared steps, and may crowd the precursor's own O, N or Si differently, so either result may be false. As the precursor lands, a ligand already lets go of much of its hold on the metal, so its binding includes that, and its first barriers aren't those of the whole molecule. Whether a search finds such a form is partly chance, and can make similar precursors' binding differ by over 2 eV. The precursor's carbon has no sink in the model's main runs, so any that stays shuts the face, and limits the growth by assumption. A lack of deposition by the precursor alone, or a window's upper end, is therefore no sign that it's stable. In the other limit, if its carbon can also become graphite with no barrier, which may be too easy, the precursor alone first goes on depositing at 225 °C in rev-vdW-DF2. Only bare C atoms and chains become graphite, so any other fragments can jam the face, and delay that by over 100 K. Growth counts as self-limited at 325 and 375 to 525 °C in rev-vdW-DF2, though it's unlimited at a lower temperature. Only thresholds tell the two apart, so it may still rise in step with the dose. ", "rev-vdW-DF2": 0.0, "r²SCAN+rVV10": 100.0, "optB88-vdW": 0.0, "RPBE": 0.0}, {"member": "Ir(EtCp)(chd)", "note": "The precursor's carbon has no sink in the model's main runs, so any that stays shuts the face, and limits the growth by assumption. A lack of deposition by the precursor alone, or a window's upper end, is therefore no sign that it's stable. In the other limit, if its carbon can also become graphite with no barrier, which may be too easy, the precursor alone first goes on depositing at 350 °C in rev-vdW-DF2. Only bare C atoms and chains become graphite, so any other fragments can jam the face, and delay that by over 100 K.", "rev-vdW-DF2": 0.0, "optB88-vdW": 0.0, "RPBE": 0.0}, {"member": "Ir(EtCp)(cod)", "note": "The precursor's carbon has no sink in the model's main runs, so any that stays shuts the face, and limits the growth by assumption. A lack of deposition by the precursor alone, or a window's upper end, is therefore no sign that it's stable. In the other limit, if its carbon can also become graphite with no barrier, which may be too easy, the precursor alone first goes on depositing at 350 °C in rev-vdW-DF2. Only bare C atoms and chains become graphite, so any other fragments can jam the face, and delay that by over 100 K.", "rev-vdW-DF2": 0.0, "optB88-vdW": 0.0, "RPBE": 0.0}, {"member": "Ir(Me-amd)(CO)2", "note": "The precursor's carbon has no sink in the model's main runs, so any that stays shuts the face, and limits the growth by assumption. A lack of deposition by the precursor alone, or a window's upper end, is therefore no sign that it's stable. Only bare C atoms and chains become graphite, so any other fragments can jam the face, and delay that by over 100 K. Only thresholds tell the two apart, so it may still rise in step with the dose. ", "rev-vdW-DF2": 0.0, "optB88-vdW": 0.0, "RPBE": 0.0}, {"member": "Ir(MeCp)(chd)", "note": "The precursor's carbon has no sink in the model's main runs, so any that stays shuts the face, and limits the growth by assumption. A lack of deposition by the precursor alone, or a window's upper end, is therefore no sign that it's stable. In the other limit, if its carbon can also become graphite with no barrier, which may be too easy, the precursor alone first goes on depositing at 425 °C in rev-vdW-DF2. Only bare C atoms and chains become graphite, so any other fragments can jam the face, and delay that by over 100 K.", "rev-vdW-DF2": 0.0, "optB88-vdW": 0.0, "RPBE": 0.0}, {"member": "Ir(MeCp)(cod)", "note": "The precursor's carbon has no sink in the model's main runs, so any that stays shuts the face, and limits the growth by assumption. A lack of deposition by the precursor alone, or a window's upper end, is therefore no sign that it's stable. In the other limit, if its carbon can also become graphite with no barrier, which may be too easy, the precursor alone first goes on depositing at 400 °C in rev-vdW-DF2. Only bare C atoms and chains become graphite, so any other fragments can jam the face, and delay that by over 100 K. At 325 °C in r²SCAN+rVV10 the cycles don't settle, but swing, and their mean is given. Such swings need the model's uniform layer, and may not be real.", "rev-vdW-DF2": 0.0, "optB88-vdW": 0.0, "RPBE": 0.0}, {"member": "Ir(acac)(CO)2", "note": "With shared crowding, 25 K. The precursor's carbon has no sink in the model's main runs, so any that stays shuts the face, and limits the growth by assumption. A lack of deposition by the precursor alone, or a window's upper end, is therefore no sign that it's stable. Only bare C atoms and chains become graphite, so any other fragments can jam the face, and delay that by over 100 K.", "rev-vdW-DF2": 0.0, "optB88-vdW": 0.0, "RPBE": 0.0}, {"member": "Ir(acac)3", "note": "With shared crowding, 25 K. The precursor's carbon has no sink in the model's main runs, so any that stays shuts the face, and limits the growth by assumption. A lack of deposition by the precursor alone, or a window's upper end, is therefore no sign that it's stable. In the other limit, if its carbon can also become graphite with no barrier, which may be too easy, the precursor alone first goes on depositing at 225 °C in rev-vdW-DF2. Only bare C atoms and chains become graphite, so any other fragments can jam the face, and delay that by over 100 K.", "rev-vdW-DF2": 0.0, "r²SCAN+rVV10": 225.0, "optB88-vdW": 0.0, "RPBE": 0.0}, {"member": "Ir(cod)Cp", "note": "The precursor's carbon has no sink in the model's main runs, so any that stays shuts the face, and limits the growth by assumption. A lack of deposition by the precursor alone, or a window's upper end, is therefore no sign that it's stable. In the other limit, if its carbon can also become graphite with no barrier, which may be too easy, the precursor alone first goes on depositing at 450 °C in rev-vdW-DF2. Only bare C atoms and chains become graphite, so any other fragments can jam the face, and delay that by over 100 K. At 375 °C in r²SCAN+rVV10 the cycles don't settle, but swing, and their mean is given. Such swings need the model's uniform layer, and may not be real.", "rev-vdW-DF2": 0.0, "optB88-vdW": 0.0, "RPBE": 0.0}, {"member": "Ir(hfac)(CO)2", "note": "With shared crowding, 225 K. The precursor's carbon has no sink in the model's main runs, so any that stays shuts the face, and limits the growth by assumption. A lack of deposition by the precursor alone, or a window's upper end, is therefore no sign that it's stable. In the other limit, if its carbon can also become graphite with no barrier, which may be too easy, the precursor alone still stops up to 650 °C in rev-vdW-DF2. Other residues, or fragments that don't reach bare C, can still shut the face, so that is no sign of stability either.", "rev-vdW-DF2": 0.0, "r²SCAN+rVV10": 250.0, "optB88-vdW": 0.0, "RPBE": 0.0}, {"member": "IrCl(CO)3", "note": "With shared crowding, 150 K. The precursor's carbon has no sink in the model's main runs, so any that stays shuts the face, and limits the growth by assumption. A lack of deposition by the precursor alone, or a window's upper end, is therefore no sign that it's stable. Only bare C atoms and chains become graphite, so any other fragments can jam the face, and delay that by over 100 K. IrCl3 (which is assumed to be as volatile as IrI3) leaves as fast as its vapour pressure in the model allows at 525 to 625 °C in rev-vdW-DF2; 575 to 650 °C in r²SCAN+rVV10; 550 to 650 °C in optB88-vdW. That rate is an upper bound, and the pressure can be several powers of ten off, so any etching, onset or end of growth there is unsure.", "rev-vdW-DF2": 25.0}, {"member": "IrCl3", "note": "In rev-vdW-DF2, if it is as volatile as IrI3, IrCl3's dose is over 10,000 times its vapour pressure at 50 to 600 °C, so it would probably just condense there. The model doesn't let it, so any growth there may be false.", "rev-vdW-DF2": 150.0, "optB88-vdW": 150.0}, {"member": "IrCp(CO)2", "note": "As the precursor lands, a ligand already lets go of much of its hold on the metal, so its binding includes that, and its first barriers aren't those of the whole molecule. Whether a search finds such a form is partly chance, and can make similar precursors' binding differ by over 2 eV. The precursor's carbon has no sink in the model's main runs, so any that stays shuts the face, and limits the growth by assumption. A lack of deposition by the precursor alone, or a window's upper end, is therefore no sign that it's stable. In the other limit, if its carbon can also become graphite with no barrier, which may be too easy, the precursor alone first goes on depositing at 450 °C in rev-vdW-DF2. Only bare C atoms and chains become graphite, so any other fragments can jam the face, and delay that by over 100 K. At 250 to 275 °C in r²SCAN+rVV10 the cycles don't settle, but swing, and their mean is given. Such swings need the model's uniform layer, and may not be real.", "rev-vdW-DF2": 0.0, "r²SCAN+rVV10": 125.0, "optB88-vdW": 0.0, "RPBE": 0.0}, {"member": "IrF6", "note": "IrF4 leaves as fast as its vapour pressure in the model allows at 50 to 75 °C in r²SCAN+rVV10; 50 °C in optB88-vdW. That rate is an upper bound, and the pressure can be several powers of ten off, so any etching, onset or end of growth there is unsure. Up to 400 °C the film is etched as IrF4 in only some functionals (350 to 400 °C in RPBE), so that may be their error. Whether the film grows up to 400 °C in rev-vdW-DF2 is reversed if a metal atom can join or leave the film with one halogen, as at a kink.", "rev-vdW-DF2": 0.0, "r²SCAN+rVV10": 0.0, "optB88-vdW": 0.0, "RPBE": 0.0}, {"member": "IrH(CO)4", "note": "With shared crowding, 25 K. The precursor's carbon has no sink in the model's main runs, so any that stays shuts the face, and limits the growth by assumption. A lack of deposition by the precursor alone, or a window's upper end, is therefore no sign that it's stable. In the other limit, if its carbon can also become graphite with no barrier, which may be too easy, the precursor alone first goes on depositing at 75 °C in rev-vdW-DF2. Only bare C atoms and chains become graphite, so any other fragments can jam the face, and delay that by over 100 K.", "rev-vdW-DF2": 0.0, "r²SCAN+rVV10": 0.0, "optB88-vdW": 0.0, "RPBE": 25.0}, {"member": "IrH(PF3)4", "note": "Growth counts as self-limited at 400 °C in r²SCAN+rVV10, though it's unlimited at a lower temperature. Only thresholds tell the two apart, so it may still rise in step with the dose. ", "rev-vdW-DF2": 0.0, "r²SCAN+rVV10": 0.0, "optB88-vdW": 0.0, "RPBE": 0.0}]}]}